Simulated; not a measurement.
{"formula": "Ra2LaPaO6", "space_group": "C2/m", "property": "effective masses", "method": {"name": "r²SCAN without spin–orbit coupling or phonons, as the bare bands' conductivity masses, averaged over each edge's carriers at 300 K", "program": "The DFT code and BoltzTraP2 26.3.1"}, "notes": ["A carrier's mass is the harmonic mean over directions.", "The distance to the next band is the least at one k-point, among the states within 0.1 eV of the edge.", "A density-of-states mass gives the effective density of states at 300 K, and can lie under the conductivity mass where a band isn't parabolic.", "Values are capped at 50 mₑ. A heavier mass is only rough, and the interpolation's noise can make it far too light.", "In reality an actinide's 5f bands are much changed by spin–orbit coupling and by correlation, which are left out, so the figures for any edge that is made of them are only a rough guide.", "Coordinates of k are in the reciprocal axes of the conventional cell.", "The remaining notes are on the crystal's structure and ground state.", "Nearly all the compounds of Ra from which the hull is built are copies of like elements' compounds, so a missing competing phase is likelier than usual.", "Few compounds of Pa have been made, so a missing competing phase is likelier than usual.", "Where empty 5f levels set the gap, that in r²SCAN can be far narrower than a hybrid functional's, and we haven't tested it against measurement.", "With spin–orbit coupling a gap in r²SCAN is usually too narrow, so it needn't be nearer the real one than the gap without."], "caution": "Some of these results are doubtful; see the notes after them.", "structure": {"cell": {"a": 11.041, "b": 6.377, "c": 6.445, "beta": 125.39}, "sites": [["Ra", "4i", 0.2491, 0, 0.7407], ["La", "2a", 0, 0, 0], ["Pa", "2d", 0, 0.5, 0.5], ["O", "4i", 0.2636, 0, 0.186], ["O", "8j", 0.0437, 0.2604, 0.3074]], "relaxed_in": "r²SCAN", "starting_structure": "a guess, made by putting other elements into a known structure and scaling its cell"}, "values": {"electron_mass_mₑ": "over 50", "electron_masses_by_direction_mₑ": {"at 17° from the normal to the ab plane": "over 50", "along b": "over 50", "at 17° from a": "over 50"}, "electron_density_of_states_mass_mₑ": 25, "effective_density_of_conduction_states_at_300_K_per_cm3": 3.1e+21, "conduction_bottom_at": "zone-boundary point k = (1, 0, −0.5)", "distance_to_the_next_conduction_band_eV": 0.43, "hole_mass_mₑ": 1.3, "hole_masses_by_direction_mₑ": {"at 9° from c": 1.0, "along b": 1.1, "at 9° from the normal to the bc plane": 2.7}, "hole_density_of_states_mass_mₑ": 1.4, "effective_density_of_valence_states_at_300_K_per_cm3": 4.3e+19, "valence_top_at": "Γ", "distance_to_the_next_valence_band_eV": 0.02}, "ground_state": {"method": "r²SCAN", "program": "dft", "energy_above_hull_meV_per_atom": 0, "magnetic_order": "none"}, "notes_on_the_results": {"notes": ["Electrons, whose edge lies at the zone-boundary point k = (1, 0, −0.5): 71 mₑ at 17° from the normal to the ab plane, 82 along b and 180 at 17° from a, with a harmonic mean of 94. Their density-of-states mass, with all bands and valleys, is 24.8 mₑ. At the edge's own wavevector, the next band lies 0.45 eV higher. Among the states within 0.1 eV of the edge, that vertical distance falls to about 0.43 eV.", "HSE06 puts the conduction bottom at Γ, so the electrons' masses may differ from these."], "on_the_method": {"known_error": "We have no test on bands as narrow as its electrons', whose masses depend strongly on the functional, and whose real carriers often hop as small polarons."}}, "run_times": {"this_property": ["r²SCAN single point with band energies (10 atoms, 48 k-points, bands at 88 k-points): 34 s on 4 vCPUs (Intel Xeon).", "r²SCAN single point with band energies, 4 runs (10 atoms, 48 k-points): from 10 s (bands at 307 k-points) to 36 s (bands at 320 k-points) on 16 vCPUs, summing to 73 s.", "BoltzTraP2, band interpolation and Boltzmann transport (10 atoms, 5 bands, 624 irreducible k-points): 8 s on 4 vCPUs (AMD EPYC).", "Together these used 22 vCPU-minutes."]}}